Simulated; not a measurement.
{"material": "P6₃/mmc MoTe₂(0001) on P-3m1 Hf₂N₂S(0001)", "family": "junctions of semiconductors and insulators", "design": {"substrate": "Hf2N2S", "film": "MoTe2", "fit": 1}, "method": "One abrupt interface between two stoichiometric slabs in vacuum, at 0 K, with the film strained to the substrate. Each crystal was relaxed beforehand in r²SCAN+rVV10 in VASP. The learned potential PET-MAD ranked its faces and endings, and with D3 chose the arrangement, and but for a ferromagnet set the film's thinning and inner displacements and each slab's far face, which DFT holds as they are. r²SCAN+rVV10 in our DFT code (PAW, 480 eV, dipole correction) relaxed up to 6 Å on each side of the interface, and the same atoms of each slab alone, for up to three pairs of endings. The values are those of the pair with the highest work of separation less what its two cuts cost in the potential. Band edges are those of the unstrained bulk crystals in HSE06, plus any spin–orbit shift from r²SCAN in VASP, lined up by the atoms' potentials in each slab's middle, and followed to the interface along any field there.", "check_against_measurements": {"summary": "The valence offsets were compared with published measurements on 103 pairs, whatever face was measured, and the conduction offsets on 40, many of them derived from measured gaps. They were 0.91 and 0.93 eV off (root mean square). Half of the valence offsets were within 0.38 eV, but 19 missed by over 1 eV, and the worst by 3.9 eV. Sorted afterwards, those with a face that is said to be made neutral by a partly filled plane, or with a warning of a field, did no better than predicting no change, and those with a gap of over 6 eV were about 1.2 eV off. The work and the dipole are unchecked. About a fifth of the library was added after this comparison: most of its magnets, ordered alloys and semimetals, every crystal of over 24 atoms, and those with Pr, Nd or a noble gas.", "properties": {"valence offset": {"bar": "missed, with a mean error in a change of 0.92 eV, against a bar of 0.35 and 1.76 for predicting no change", "least_change_taken_as_resolved": "0.95 eV"}, "conduction offset": {"bar": "missed, with a mean error in a change of 0.70 eV, against a bar of 0.35 and 1.42 for predicting no change", "least_change_taken_as_resolved": "0.95 eV"}}}, "warnings": ["Nothing tests whether the two crystals would react, or whether this interface could be grown. Other faces, endings or oxygen contents can give very different values."], "substrate": {"formula": "Hf2N2S", "space_group": "P-3m1", "lattice_lengths_A": [3.571, 3.571, 6.394], "face": "(0001)", "cells_in_the_ending": 1, "outer_planes_before_relaxing": "N, Hf at 0.4 Å, S at 2.3 Å", "hse06_gap_eV": 1.75, "spin_orbit_coupling_included": true, "bare_ionisation_energy_eV": 6.05, "bare_electron_affinity_eV": 4.3}, "film": {"formula": "MoTe2", "space_group": "P6_3/mmc", "lattice_lengths_A": [3.546, 3.546, 14.239], "face": "(0001)", "cells_in_the_ending": 1, "outer_planes_before_relaxing": "Te, Mo at 1.8 Å", "hse06_gap_eV": 1.21, "spin_orbit_coupling_included": true, "bare_ionisation_energy_eV": 5.16, "bare_electron_affinity_eV": 3.95}, "fit": "1 cell of MoTe₂(0001) on 1 of Hf₂N₂S(0001), with [1-210] along [11-20], in 11.0 Å² and 32 atoms; the film is strained by +0.7% and +0.7% in the plane and −0.4% along its normal", "values": {"valence_offset_eV": -0.07, "conduction_offset_eV": -0.61, "work_of_separation_J_per_m2": 0.6, "shortest_distance_across_A": 3.21, "interface_dipole_eV": -0.97, "alignment": "between types I and II, as the two valence edges are nearly level"}, "standard_errors": {}, "definitions": {"valence_offset_eV": "The film's valence edge less the substrate's.", "conduction_offset_eV": "The film's conduction edge less the substrate's.", "work_of_separation_J_per_m2": "The energy to part the interface into two relaxed slabs, with the film still strained.", "shortest_distance_across_A": "The shortest distance between an atom of the substrate and one of the film.", "interface_dipole_eV": "How far joining raises the film's levels against the substrate's, from where a common vacuum level puts them."}, "search": ["the learned potential PET-MAD, with D3's dispersion, relaxed 32 placings, and has a work of separation of 0.65 J/m² for this one", "Hf₂N₂S ends, before relaxing and in one cell of its face, in N, Hf at 0.4 Å, S at 2.3 Å", "MoTe₂ ends, before relaxing and in one cell of its face, in Te, Mo at 1.8 Å"], "other_endings": [], "bonding": "shortest distance across 3.21 Å (Te–Hf, the film's atom first); contacts within 1.17 times their covalent radii and 0.7 Å of both atoms' shortest: Te–Hf 9.1 per nm² at 3.21 Å", "structure": {"cell_A": [[3.571, 0.0, 0.0], [-1.785, 3.092, 0.0], [0.0, 0.0, 64.8]], "symbols": "N Hf S Hf N N Hf S Hf N N Hf S Hf N N Hf S Hf N Te Mo Te Te Mo Te Te Mo Te Te Mo Te", "substrate_atoms": 20, "positions_from_the_learned_potential_A": [[-0.0, 2.06, 6.71], [1.78, 1.03, 7.24], [0.0, 0.0, 9.14], [-0.0, 2.06, 11.02], [1.79, 1.03, 11.47], [-0.0, 2.06, 13.19], [1.79, 1.03, 13.64], [0.0, 0.0, 15.53], [-0.0, 2.06, 17.42], [1.79, 1.03, 17.86], [-0.0, 2.06, 19.58], [1.79, 1.03, 20.03], [0.0, 0.0, 21.92], [-0.0, 2.06, 23.81], [1.79, 1.03, 24.26], [-0.0, 2.06, 25.97], [1.79, 1.03, 26.42], [1.78, 3.09, 28.31], [-0.0, 2.06, 30.18], [1.79, 1.03, 30.69], [-1.76, 3.08, 58.09], [0.02, 2.05, 56.31], [-1.76, 3.08, 54.53], [0.03, 2.05, 51.13], [-1.76, 3.08, 49.34], [0.03, 2.05, 47.55], [-1.76, 3.08, 44.04], [0.03, 2.05, 42.25], [-1.76, 3.08, 40.46], [0.01, 2.06, 36.98], [0.0, 0.0, 35.19], [-0.0, 2.06, 33.42]], "relaxed_positions_A": [[-0.0, 2.06, 6.71], [1.78, 1.03, 7.24], [0.0, 0.0, 9.14], [-0.0, 2.06, 11.02], [1.79, 1.03, 11.47], [0.0, 2.06, 13.19], [1.79, 1.03, 13.64], [0.0, 0.0, 15.53], [0.0, 2.06, 17.42], [1.79, 1.03, 17.86], [0.0, 2.06, 19.58], [1.79, 1.03, 20.03], [0.0, 0.0, 21.92], [0.0, 2.06, 23.81], [1.79, 1.03, 24.26], [0.0, 2.06, 25.98], [1.79, 1.03, 26.42], [1.79, 3.09, 28.31], [0.0, 2.06, 30.21], [1.79, 1.03, 30.69], [-1.77, 3.09, 58.1], [0.01, 2.05, 56.32], [-1.77, 3.08, 54.54], [0.02, 2.06, 51.13], [-1.77, 3.09, 49.35], [0.02, 2.06, 47.56], [-1.77, 3.09, 44.04], [0.02, 2.06, 42.26], [-1.77, 3.09, 40.47], [0.01, 2.06, 36.97], [0.01, 0.0, 35.18], [0.01, 2.06, 33.42]], "largest_force_eV_per_A": 0.066}, "run_times": ["structure search with the learned potential PET-MAD and D3 (32 atoms): 72 s on 16 vCPUs (AMD EPYC).", "r²SCAN+rVV10 potentials and edges of a bulk crystal in our DFT code, 2 runs (5 to 6 atoms): 4 to 5 s each on 16 vCPUs (AMD EPYC).", "HSE06 band edges of a bulk crystal in our DFT code, 2 runs (5 to 6 atoms): 7 to 31 s each on 16 vCPUs (AMD EPYC, Intel Xeon).", "r²SCAN+rVV10 relaxation of a slab in our DFT code, 3 runs (12 to 32 atoms): 24 to 66 s each on 16 vCPUs (AMD EPYC).", "r²SCAN+rVV10 single point of a slab in our DFT code, 3 runs (12 to 32 atoms): 15 to 99 s each on 16 vCPUs (AMD EPYC, Intel Xeon)."]}